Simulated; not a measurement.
{"material": "Cmcm BaZnOS(010) on R-3m KBiS₂(10-14)", "family": "junctions of semiconductors and insulators", "design": {"substrate": "KBiS2", "film": "BaZnOS", "fit": 1}, "method": "One abrupt interface between two stoichiometric slabs in vacuum, at 0 K, with the film strained to the substrate. Indices are on the axes of each space group's standard setting. Each crystal was relaxed beforehand in r²SCAN+rVV10 in VASP. The learned potential PET-MAD ranked its faces and endings, and with D3 chose the arrangement, and but for magnetic metals and some other magnets set the film's thinning and inner displacements and each slab's far face, which DFT holds as they are. r²SCAN+rVV10 in our DFT code (PAW, 480 eV, dipole correction) relaxed up to 6 Å on each side of the interface, and the same atoms of each slab alone, for up to three pairs of endings. The values are those of the pair with the highest work of separation less the cost of its two cuts, which is the potential's less what the bare slabs gain in DFT. Band edges are those of the unstrained bulk crystals in HSE06, plus any spin–orbit shift, lined up by the atoms' potentials in each slab's middle, and followed to the interface along any field there. The spin–orbit shifts of KBiS₂ are HSE06's own, on that build. They're how far the whole zone's edges move, against the mean potential, when the coupling is turned on. The spin–orbit shifts of BaZnOS are from r²SCAN in VASP.", "check_against_measurements": {"summary": "The valence offsets were compared with published measurements on 103 pairs, whatever face was measured, and the conduction offsets on 40, many of them derived from measured gaps. They were 0.91 and 0.93 eV off (root mean square). Half of the valence offsets were within 0.38 eV, but 19 missed by over 1 eV, and the worst by 3.9 eV. Sorted afterwards, those with a face that is said to be made neutral by a partly filled plane, or with a warning of a field, did no better than predicting no change, and those with a gap of over 6 eV were about 1.2 eV off. The work and the dipole are unchecked. About a fifth of the library was added after this comparison: most of its magnets, ordered alloys and semimetals, every crystal of over 24 atoms, and those with Pr, Nd or a noble gas.", "properties": {"valence offset": {"bar": "missed, with a mean error in a change of 0.92 eV, against a bar of 0.35 and 1.76 for predicting no change", "least_change_taken_as_resolved": "0.95 eV"}, "conduction offset": {"bar": "missed, with a mean error in a change of 0.70 eV, against a bar of 0.35 and 1.42 for predicting no change", "least_change_taken_as_resolved": "0.95 eV"}}}, "known_limit": "Our DFT code often warns that a k-mesh, which is shifted off Γ, lacks the crystal's symmetry. For 107 bulk crystals with that warning, the HSE06 gaps were within 0.1 eV of VASP's. Its effect on the slabs is untested.", "warnings": ["Nothing tests how far the two crystals would react in time, or whether this interface could be grown. Other faces, endings or oxygen contents can give very different values."], "caution": "Some of these results are doubtful; see the notes after them.", "substrate": {"formula": "KBiS2", "space_group": "R-3m", "lattice_lengths_A": [4.108, 4.108, 22.064], "face": "(10-14)", "cells_in_the_ending": 1, "outer_planes_before_relaxing": "KBiS₂, KBiS₂ at 3.1 Å", "on_the_relaxed_bare_face": "each element's outermost atom lies at a depth of 0.0 Å for K, 0.1 Å for S and 0.3 Å for Bi", "hse06_gap_eV": 1.55, "r2scan_rvv10_gap_without_spin_orbit_coupling_eV": 1.78, "spin_orbit_coupling_included": true, "bare_ionisation_energy_eV": 5.11, "bare_electron_affinity_eV": 3.57}, "film": {"formula": "BaZnOS", "space_group": "Cmcm", "lattice_lengths_A": [3.932, 12.838, 6.094], "face": "(010)", "cells_in_the_ending": 1, "outer_planes_before_relaxing": "S, BaZn at 1.2 Å, O₂ at 2.5 Å", "on_the_relaxed_bare_face": "each element's outermost atom lies at a depth of 0.0 Å for S, 1.1 Å for Zn, 1.2 Å for Ba and 2.4 Å for O", "note": "The lattice lengths are the unstrained crystal's, and the bare levels the strained film's.", "hse06_gap_eV": 3.38, "r2scan_rvv10_gap_without_spin_orbit_coupling_eV": 2.62, "spin_orbit_coupling_included": true, "bare_ionisation_energy_eV": 6.31, "bare_electron_affinity_eV": 2.93}, "fit": "3 cells of BaZnOS(010) on 2 of KBiS₂(10-14), with [100] along [1-210], in 71.9 Å² and 128 atoms; the film is strained by +4.5% and −4.3% in the plane and −0.7% along its normal", "values": {"valence_offset_eV": -0.55, "conduction_offset_eV": 1.28, "work_of_separation_J_per_m2": 0.39, "shortest_distance_across_A": 2.93, "interface_dipole_eV": 0.65, "alignment": "straddling (type I), with the lower conduction edge in KBiS₂ and the higher valence edge in KBiS₂"}, "standard_errors": {}, "definitions": {"valence_offset_eV": "The film's valence edge less the substrate's.", "conduction_offset_eV": "The film's conduction edge less the substrate's.", "work_of_separation_J_per_m2": "The energy to part the interface into two relaxed slabs, with the film still strained.", "shortest_distance_across_A": "The shortest distance between an atom of the substrate and one of the film.", "interface_dipole_eV": "How far joining raises the film's levels against the substrate's, from where a common vacuum level puts them."}, "search": ["the learned potential PET-MAD, with D3's dispersion, relaxed 32 placings, and has a work of separation of 0.40 J/m² for this one", "KBiS₂ ends, before relaxing and in one cell of its face, in KBiS₂, KBiS₂ at 3.1 Å", "BaZnOS ends, before relaxing and in one cell of its face, in S, BaZn at 1.2 Å, O₂ at 2.5 Å"], "other_endings": [], "bonding": "shortest distance across 2.93 Å (S–Bi, the film's atom first); contacts within 1.17 times their covalent radii and 0.7 Å of both atoms' shortest: S–Bi 1.4 per nm² at 2.93 Å, S–K 1.4 per nm² at 2.95 Å, Ba–S 2.8 per nm² at 3.46 Å, Ba–K 1.4 per nm² at 4.17 Å", "structure": {"cell_A": [[4.108, 0.0, 0.0], [0.0, 17.503, 0.0], [0.0, 0.0, 51.84]], "symbols": "S K Bi S S K Bi S S K Bi S S K Bi S S K Bi S S K Bi S S K Bi S S K Bi S S K Bi S S K Bi S S K Bi S S K Bi S S K Bi S S K Bi S S Ba Zn O O Zn Ba S S Ba Zn O O Zn Ba S S Ba Zn O O Zn Ba S S Ba Zn O O Zn Ba S S Ba Zn O O Zn Ba S S Ba Zn O O Zn Ba S S Ba Zn O O Zn Ba S S Ba Zn O O Zn Ba S S Ba Zn O O Zn Ba S", "substrate_atoms": 56, "positions_from_the_learned_potential_A": [[2.05, 8.37, 6.78], [0.0, 5.93, 6.67], [4.1, 1.42, 6.97], [2.06, 3.55, 7.02], [0.0, 1.49, 9.58], [2.06, 7.83, 9.83], [2.06, 3.57, 9.7], [0.0, 5.46, 9.92], [2.05, 3.45, 12.68], [4.11, 1.04, 12.82], [4.11, 5.41, 12.82], [2.05, 7.38, 12.96], [4.11, 5.38, 15.67], [2.05, 2.97, 15.81], [2.05, 7.34, 15.81], [4.11, 0.56, 15.95], [2.05, 7.31, 18.66], [4.11, 4.9, 18.8], [4.11, 0.52, 18.8], [2.05, 2.49, 18.94], [0.0, 0.42, 21.69], [2.06, 6.85, 21.68], [2.06, 2.35, 21.94], [0.0, 4.38, 21.99], [2.06, 2.39, 24.63], [0.01, 17.41, 24.79], [4.1, 4.55, 24.62], [2.06, 6.33, 24.62], [2.05, 17.12, 6.78], [0.0, 14.68, 6.67], [4.1, 10.18, 6.97], [2.06, 12.3, 7.02], [0.0, 10.24, 9.58], [2.06, 16.59, 9.83], [2.06, 12.32, 9.7], [0.0, 14.21, 9.92], [2.05, 12.2, 12.68], [4.11, 9.79, 12.82], [4.11, 14.17, 12.82], [2.05, 16.13, 12.96], [4.11, 14.13, 15.67], [2.05, 11.72, 15.81], [2.05, 16.09, 15.81], [4.11, 9.31, 15.95], [2.05, 16.06, 18.66], [4.11, 13.65, 18.8], [4.11, 9.27, 18.8], [2.05, 11.24, 18.94], [4.11, 9.27, 21.67], [2.06, 15.55, 21.86], [2.05, 11.19, 21.87], [4.11, 13.23, 22.12], [2.06, 11.03, 24.59], [0.01, 8.65, 24.84], [4.09, 12.98, 24.91], [2.07, 14.82, 25.7], [0.01, 9.08, 45.17], [0.01, 6.16, 43.97], [2.06, 9.08, 44.05], [2.06, 7.6, 42.74], [2.06, 10.55, 42.73], [2.06, 6.16, 41.41], [0.01, 9.08, 41.44], [0.01, 6.16, 40.27], [2.06, 9.08, 38.85], [2.06, 6.16, 37.7], [0.01, 9.08, 37.67], [0.01, 7.61, 36.38], [0.01, 10.53, 36.37], [0.01, 6.16, 35.07], [2.06, 9.08, 35.05], [2.06, 6.16, 33.9], [0.01, 9.1, 32.53], [0.01, 6.14, 31.39], [2.06, 9.1, 31.43], [2.06, 7.63, 30.12], [2.06, 10.51, 30.06], [2.06, 6.18, 28.77], [0.01, 9.04, 28.97], [0.01, 6.22, 27.65], [0.01, 3.24, 45.17], [0.01, 0.33, 43.97], [2.06, 3.25, 44.05], [2.06, 1.76, 42.74], [2.06, 4.72, 42.73], [2.06, 0.33, 41.41], [0.01, 3.25, 41.44], [0.01, 0.33, 40.27], [2.06, 3.24, 38.85], [2.06, 0.33, 37.7], [0.01, 3.24, 37.67], [0.01, 1.78, 36.38], [0.01, 4.7, 36.37], [0.01, 0.33, 35.07], [2.06, 3.24, 35.05], [2.06, 0.33, 33.9], [0.01, 3.23, 32.52], [0.01, 0.29, 31.3], [2.06, 3.24, 31.39], [2.06, 1.82, 30.06], [2.06, 4.69, 30.06], [2.06, 0.36, 28.73], [0.01, 3.27, 28.82], [0.01, 0.45, 27.68], [0.01, 14.91, 45.17], [0.01, 11.99, 43.97], [2.06, 14.91, 44.05], [2.06, 13.43, 42.74], [2.06, 16.39, 42.73], [2.06, 12.0, 41.41], [0.01, 14.91, 41.44], [0.01, 12.0, 40.27], [2.06, 14.91, 38.85], [2.06, 12.0, 37.7], [0.01, 14.91, 37.67], [0.01, 13.45, 36.38], [0.01, 16.37, 36.37], [0.01, 12.0, 35.07], [2.06, 14.91, 35.05], [2.06, 12.0, 33.9], [0.01, 14.91, 32.46], [0.01, 12.05, 31.32], [2.06, 14.9, 31.24], [2.05, 13.45, 29.95], [2.06, 16.35, 29.96], [2.06, 11.96, 28.7], [0.02, 14.92, 28.48], [0.01, 11.8, 27.58]], "relaxed_positions_A": [[2.05, 8.37, 6.78], [0.0, 5.93, 6.67], [4.1, 1.42, 6.97], [2.06, 3.55, 7.02], [0.0, 1.49, 9.58], [2.06, 7.83, 9.83], [2.06, 3.57, 9.7], [0.0, 5.46, 9.92], [2.05, 3.45, 12.68], [4.11, 1.04, 12.82], [4.11, 5.41, 12.82], [2.05, 7.38, 12.96], [4.11, 5.38, 15.67], [2.05, 2.97, 15.81], [2.05, 7.34, 15.81], [4.11, 0.56, 15.95], [2.05, 7.31, 18.66], [4.11, 4.9, 18.8], [4.11, 0.52, 18.8], [2.05, 2.49, 18.94], [0.0, 0.42, 21.69], [2.05, 6.84, 21.67], [2.06, 2.35, 21.91], [0.0, 4.38, 21.97], [2.06, 2.41, 24.61], [0.01, 17.42, 24.79], [4.11, 4.54, 24.6], [2.06, 6.32, 24.62], [2.05, 17.12, 6.78], [0.0, 14.68, 6.67], [4.1, 10.18, 6.97], [2.06, 12.3, 7.02], [0.0, 10.24, 9.58], [2.06, 16.59, 9.83], [2.06, 12.32, 9.7], [0.0, 14.21, 9.92], [2.05, 12.2, 12.68], [4.11, 9.79, 12.82], [4.11, 14.17, 12.82], [2.05, 16.13, 12.96], [4.11, 14.13, 15.67], [2.05, 11.72, 15.81], [2.05, 16.09, 15.81], [4.11, 9.31, 15.95], [2.05, 16.06, 18.66], [4.11, 13.65, 18.8], [4.11, 9.27, 18.8], [2.05, 11.24, 18.94], [4.11, 9.27, 21.67], [2.05, 15.55, 21.87], [2.06, 11.18, 21.85], [4.11, 13.21, 22.12], [2.06, 11.01, 24.59], [0.0, 8.64, 24.8], [4.1, 12.95, 24.89], [2.06, 14.8, 25.69], [0.01, 9.08, 45.18], [0.01, 6.16, 43.98], [2.06, 9.08, 44.06], [2.06, 7.6, 42.75], [2.05, 10.56, 42.74], [2.06, 6.16, 41.43], [0.01, 9.08, 41.45], [0.01, 6.16, 40.28], [2.06, 9.08, 38.86], [2.06, 6.16, 37.71], [0.01, 9.08, 37.68], [0.01, 7.62, 36.39], [0.0, 10.54, 36.38], [0.01, 6.16, 35.09], [2.06, 9.08, 35.06], [2.06, 6.16, 33.91], [0.01, 9.1, 32.54], [0.01, 6.15, 31.38], [2.06, 9.1, 31.42], [2.06, 7.63, 30.11], [2.06, 10.51, 30.06], [2.06, 6.17, 28.76], [0.01, 9.04, 28.95], [0.01, 6.21, 27.65], [0.01, 3.25, 45.18], [0.01, 0.33, 43.98], [2.06, 3.25, 44.06], [2.06, 1.76, 42.75], [2.05, 4.72, 42.74], [2.06, 0.33, 41.43], [0.01, 3.25, 41.45], [0.01, 0.33, 40.28], [2.06, 3.25, 38.86], [2.06, 0.33, 37.71], [0.01, 3.25, 37.68], [0.01, 1.78, 36.39], [0.0, 4.7, 36.38], [0.01, 0.33, 35.09], [2.06, 3.25, 35.06], [2.06, 0.33, 33.91], [0.01, 3.24, 32.53], [0.01, 0.29, 31.3], [2.06, 3.24, 31.39], [2.06, 1.83, 30.06], [2.06, 4.69, 30.06], [2.06, 0.36, 28.74], [0.01, 3.27, 28.81], [0.01, 0.44, 27.69], [0.01, 14.92, 45.18], [0.01, 12.0, 43.98], [2.06, 14.92, 44.06], [2.06, 13.43, 42.75], [2.05, 16.39, 42.74], [2.06, 12.0, 41.43], [0.01, 14.92, 41.45], [0.01, 12.0, 40.28], [2.06, 14.92, 38.86], [2.06, 12.0, 37.71], [0.01, 14.92, 37.68], [0.01, 13.45, 36.39], [0.0, 16.37, 36.38], [0.01, 12.0, 35.09], [2.06, 14.91, 35.06], [2.06, 12.0, 33.91], [0.01, 14.91, 32.46], [0.01, 12.05, 31.32], [2.06, 14.91, 31.25], [2.06, 13.45, 29.95], [2.06, 16.35, 29.97], [2.06, 11.96, 28.7], [0.01, 14.92, 28.48], [0.01, 11.82, 27.59]], "largest_force_eV_per_A": 0.041}, "notes_on_the_results": {"warnings": ["The comparison with measurements had no search of the whole zone, and took every spin–orbit shift from r²SCAN, so it doesn't test how the edges of KBiS₂ are found here."]}, "run_times": ["structure search with the learned potential PET-MAD and D3 (128 atoms): 163 s on 16 vCPUs (Intel Xeon).", "r²SCAN+rVV10 potentials and edges of a bulk crystal in our DFT code, 2 runs (4 to 8 atoms): 5 to 7 s each on 16 vCPUs (AMD EPYC, Intel Xeon).", "HSE06 band edges of a bulk crystal in our DFT code, 2 runs (4 to 8 atoms): 7 to 10 s each on 16 vCPUs (AMD EPYC).", "r²SCAN+rVV10 relaxation of a slab in our DFT code, 3 runs (56 to 128 atoms): 54 to 268 s each on 16 vCPUs (AMD EPYC, Intel Xeon).", "r²SCAN+rVV10 single point of a slab in our DFT code, 3 runs (56 to 128 atoms): 33 to 214 s each on 16 vCPUs (AMD EPYC, Intel Xeon).", "HSE06 band edges of KBiS₂, at listed points and over the zone, in our DFT code (4 atoms): 15 s on 16 vCPUs (AMD EPYC).", "HSE06 band edges of KBiS₂ over the zone, without and with spin–orbit coupling, each started from r²SCAN, in our DFT code (4 atoms): 42 s on 16 vCPUs (Intel Xeon).", "HSE06 band edges of BaZnOS, at listed points and over the zone, in our DFT code (8 atoms): 20 s on 16 vCPUs (AMD EPYC)."]}